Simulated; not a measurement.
{"reaction": "Pt(CH3)3Cp + N2H4 → Pt(NH2NH)(CH3)2Cp + CH4", "what": "Protolysis in the gas: the NH2NH of N2H4 takes the place of CH3 on Pt, and that leaves with its H.", "abbreviations": {"Cp": "cyclopentadienyl, C5H5"}, "about": "One reaction of two uncharged molecules in the gas. The first is a precursor for atomic layer or chemical vapour deposition, a fragment of one or the product of its earlier exchanges, and the other a co-reactant, etchant, by-product or radical that it may meet. Such reactions run where doses overlap, and are only analogues of those on a surface. The reaction was listed by rule, so the same pair may react faster in another way, and its molecules may never have been made. Each is taken as a monomer, though some, such as BH3 and many of Al's, dimerise. Formulas show which atoms are joined, and no multiple bonds.", "method": {"program": "PySCF 2.15.1, in Gaussian basis sets with density fitting. Elements beyond Kr have scalar-relativistic core potentials, and lighter ones no relativity.", "search": "The learned potential OrbMol-v2 searched each molecule's shapes, conformers and spins. It sought the path from random guesses with the bonds half made, and by drawing the free molecules together, and followed each saddle down on both sides. Isomers of one complex are taken to interconvert freely.", "structures": "The lowest few forms of each molecule and the lowest path's saddles were relaxed in ωB97X-D3(BJ), in def2-TZVP with def2-SVP on C and H. So were that path's intermediates, and the reactants' complex and the deepest one where the potential binds them by over 34 kJ/mol, in one whole spin. That functional also gave the harmonic vibrations (by finite differences), the dipoles, the Mayer bond orders and the Hirshfeld charges, whose free atoms are spherical, spin-restricted Hartree–Fock ones.", "energies": "Single points on those structures in def2-TZVPD, with no counterpoise correction. ωB97M-V is the main method, and each molecule has the spin that is lowest in it. Open shells are unrestricted, and so is a singlet saddle, pair's complex or molecule with a partly filled d shell, where ωB97X-D3(BJ) finds that lower. Those states were tested for stability only in that functional, from which the others start. The d⁰ molecules of Cr, Ru and Os were tested too, unless a doubt says otherwise, but are taken as open shells only where all four functionals prefer that by 8 kJ/mol or more, since exact exchange favours it. Other singlet molecules are restricted and untested. r²SCAN has no exact exchange, and usually puts barriers too low. Spin–orbit coupling is left out, but for the levels of free O, OH and halogen atoms, which are from separate first-order PBE0 runs in our DFT code.", "thermal_terms": "Ideal gases at 1 bar, of rigid rotors with unscaled harmonic vibrations, each in one conformer. The entropy of modes under about 100 cm⁻¹ is damped by Grimme's formula. All the methods share these terms.", "rates": "Transition-state theory from the free reactants over each saddle, with Eckart's tunnelling. That is in series with their meeting, as hard spheres 5 Å across, and with the products' parting, by detailed balance with such a meeting (or for a single product, with its falling apart at kT/h). They're forward rates, in the limit of high pressure, with any complex in a steady state. An error of 10 kJ/mol changes one eightfold at 300 °C. The shared entropies' error can be tenfold too, and isn't in the spread."}, "known_errors": ["Against measurements on small molecules, ωB97M-V missed three of our five marks. Its reaction enthalpies are off by 7 kJ/mol on average (8%) in 27 cases with no transition metal, which passed, and by 20 (24%) in 14 with one, which missed. Its 16 rates of abstraction are off threefold on average, which passed. Its 12 other rates are off twentyfold, and their changes between like cases by 106%, which missed. The worst are its only two of transition metals: Ti(NMe2)4 with NH3 is ten million times too slow, for no known reason, and Fe(CO)4 with H2, which changes spin, 20,000 times too fast. Its 20 activation energies are off by 7 kJ/mol (42%), which missed. In that order CCSD(T), which lacks that Ti case, is off by 6%, 16%, elevenfold, eightfold and 21%. Four more cases have no calculated rate. Nearly all the rates are of silanes and germanes, and none is of Mo, W, Ru, Rh or Ir, nor of an exchange between centres, a silylation, an addition to an oxo or a transfer of O.", "In 47 random cases with a rate, most of them small, a separate search from other random starts gave one over ten times higher in 1 (2%), by 300,000 times, and over ten times lower in 2.", "DFT refines only the potential's lowest saddle for a stage, unless that fails. "], "molecules": {"Pt(CH3)3Cp": {"spin": "singlet", "reacting_bonds": ["Pt–C 2.05 Å, order 0.94"], "charges_e": ["Pt +0.49"], "dipole_D": 1.34, "symmetry_number": 1}, "N2H4": {"spin": "singlet", "reacting_bonds": ["H–N 1.02 Å, order 0.99"], "dipole_D": 2.04, "symmetry_number": 2}, "Pt(NH2NH)(CH3)2Cp": {"spin": "singlet", "reacting_bonds": ["Pt–N 2.01 Å, order 0.82; summed over that group's 2 donor atoms, 0.91"], "charges_e": ["Pt +0.51"], "dipole_D": 2.71, "symmetry_number": 1}, "CH4": {"spin": "singlet", "reacting_bonds": ["H–C 1.10 Å, order 1.00"], "dipole_D": 0.0, "symmetry_number": 12}}, "reaction_enthalpy_at_298_K_kJ_mol": {"ωB97M-V": 5.4, "PW6B95-D3(BJ)": -3.7, "PBE0-D3(BJ)": -1.5, "r²SCAN-D4": -17.9, "range": "23.3 kJ/mol, of values near zero", "signs": "differ"}, "of_which_zero_point_kJ_mol": -4.3, "reaction_entropy_at_298_K_J_mol_K": -35.0, "ωB97M-V_reaction_free_energy_at_1_bar_kJ_mol": {"100 °C": 18.3, "200 °C": 21.5, "300 °C": 24.6, "400 °C": 27.7}, "paths": [{"whole_spin": "singlet", "tries": 192, "path": "The lowest that one search found. A lower one may exist.", "another_search": "Those tries were in two searches, and the other's path is 1.3 powers of ten slower at 300 °C in ωB97M-V.", "stages": [{"saddle_between": "the reactants' complex and the products' complex, by descents on the potential, whose saddle is like this one", "imaginary_mode_cm-1": "1546i", "enthalpy_over_the_free_reactants_at_298_K_kJ_mol": {"ωB97M-V": 177.5, "PBE0-D3(BJ)": 158.9, "r²SCAN-D4": 144.3, "range": "33.2 kJ/mol, 21% of their mean size", "signs": "agree"}, "of_which_zero_point_kJ_mol": -10.8, "entropy_at_298_K_J_mol_K": -180.9, "parting": ["Pt–C 2.31 Å, order 0.46", "H–N 1.32 Å, order 0.35"], "forming": ["Pt–N 2.17 Å, order 0.40; summed over that group's 2 donor atoms, 0.74", "H–C 1.40 Å, order 0.49"], "charge_on_the_first_reactants_atoms_e": -0.06, "structure_Å": "Pt 0.00 0.00 0.00; C 0.60 1.61 1.08; H 1.67 1.80 0.90; H 0.46 1.39 2.15; H 0.04 2.52 0.83; C -0.05 1.29 -1.59; H 0.92 1.79 -1.73; H -0.28 0.71 -2.50; H -0.82 2.07 -1.48; C 2.19 -0.69 -0.27; H 2.93 -0.58 0.55; H 2.31 0.19 -0.91; H 2.45 -1.57 -0.88; C -3.30 -1.07 1.45; H -3.76 -1.73 2.20; C -2.37 -0.11 1.69; H -1.93 0.14 2.66; C -1.98 0.54 0.41; H -2.01 1.63 0.42; C -2.89 -0.10 -0.59; H -2.90 0.16 -1.65; C -3.63 -1.06 0.02; H -4.37 -1.71 -0.46; N 0.16 -1.93 0.97; H -0.40 -2.18 1.78; H 1.27 -1.33 0.57; N -0.52 -2.12 -0.27; H -0.12 -2.87 -0.82; H -1.52 -2.24 -0.16"}]}], "rates": {"°C": [100, 200, 300, 400], "log10_rate_constant_cm3_per_molecule_and_s": {"ωB97M-V": [-39.7, -34.7, -31.3, -28.8], "PBE0-D3(BJ)": [-37.2, -32.7, -29.6, -27.3], "r²SCAN-D4": [-35.1, -31.1, -28.3, -26.2], "range": [4.6, 3.6, 3.0, 2.6]}, "ωB97M-V_log10_chance_per_collision": [-30.4, -25.4, -22.0, -19.5], "ωB97M-V_limited_at_300_°C_by": "a saddle", "ωB97M-V_tunnelling_factor_at_the_highest_saddle": [8.8, 3.1, 2.0, 1.7]}, "doubts": ["Some of these results are doubtful; see the notes after them."], "notes_on_the_results": {"doubts": ["The singlet saddle didn't converge in PW6B95-D3(BJ)."]}, "run_times": ["search over shapes, conformers and spins, with the learned potential OrbMol-v2, 4 runs (5 to 24 atoms): 9 to 273 s each on 4 vCPUs (AMD EPYC, Intel Xeon).", "ωB97X-D3(BJ) relaxations and vibrations, and single points in four functionals, in PySCF, 2 runs (23 to 24 atoms): 1,538 to 4,671 s each on 8 vCPUs (AMD EPYC).", "ωB97X-D3(BJ) relaxations and vibrations, and single points in four functionals, in PySCF, 2 runs (5 to 6 atoms): 15 to 35 s each on 4 vCPUs (AMD EPYC).", "search for a reaction's path, with the learned potential OrbMol-v2, 2 runs (29 atoms): 1,697 to 1,838 s each on 16 vCPUs (AMD EPYC).", "ωB97X-D3(BJ) saddle search and vibrations, and single points in four functionals, in PySCF, 2 runs (29 atoms): 2,398 to 3,532 s each on 16 vCPUs (AMD EPYC)."]}